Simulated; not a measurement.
{"formula": "Cu2UO2(AsO4)2", "space_group": "C2/m", "property": "effective masses", "method": {"name": "r²SCAN without spin–orbit coupling or phonons, as the bare bands' conductivity masses, averaged over each edge's carriers at 300 K", "program": "The DFT code and BoltzTraP2 26.3.1"}, "notes": ["A carrier's mass is the harmonic mean over directions.", "The distance to the next band is the least at one k-point, among the states within 0.1 eV of the edge.", "The moments are held in their order, which a real crystal may have lost at 300 K. Another order, even of nearly the same energy, can halve or double a heavy mass.", "Values are capped at 50 mₑ. A heavier mass is only rough, and the interpolation's noise can make it far too light.", "In reality an actinide's 5f bands are much changed by spin–orbit coupling and by correlation, which are left out, so the figures for any edge that is made of them are only a rough guide.", "The remaining notes are on the crystal's structure and ground state.", "With spin–orbit coupling a gap in r²SCAN is usually too narrow, so it needn't be nearer the real one than the gap without.", "r²SCAN can choose the wrong magnetic order, or give one to a crystal that really has none."], "caution": "Some of these results are doubtful; see the notes after them.", "structure": {"cell": {"a": 14.678, "b": 5.856, "c": 5.237, "beta": 109.89}, "sites": [["Cu", "4e", 0.25, 0.25, 0], ["U", "2c", 0, 0, 0.5], ["As", "4i", 0.3533, 0, 0.5946], ["O", "4i", 0.0984, 0, 0.8222], ["O", "4i", 0.2743, 0, 0.2654], ["O", "4i", 0.2837, 0, 0.7982], ["O", "8j", 0.0789, 0.2663, 0.345]], "relaxed_in": "r²SCAN", "starting_structure": "a guess, made by putting other elements into another crystal's structure, and relaxing or resizing it with learned potentials"}, "values": {"electron_mass_mₑ": 4.6, "electron_masses_by_direction_mₑ": {"along b": 2.1, "along c": 5.5, "normal to the bc plane": "over 50"}, "electron_density_of_states_mass_mₑ": 9.7, "effective_density_of_conduction_states_at_300_K_per_cm3": 7.6e+20, "distance_to_the_next_conduction_band_of_its_spin_eV": 0.0, "hole_mass_mₑ": 5.2, "hole_masses_by_direction_mₑ": {"at 22° from [101]": 2.5, "along b": 6.7, "at 23° from c": 38}, "hole_density_of_states_mass_mₑ": 5.6, "effective_density_of_valence_states_at_300_K_per_cm3": 3.3e+20, "distance_to_the_next_valence_band_of_its_spin_eV": 0.0}, "ground_state": {"method": "r²SCAN", "program": "dft", "energy_above_hull_meV_per_atom": 0, "magnetic_order": "antiferromagnetic"}, "notes_on_the_results": {"notes": ["Electrons: 2.12 mₑ along b, 5.46 along c and 1200 normal to the bc plane, with a harmonic mean of 4.57. Their density-of-states mass, with all bands and valleys, is 9.70 mₑ. Two bands of one spin meet at the edge, to within 5 meV.", "The gap of these bands, 1.56 eV, is well under HSE06's, 4.04, but HSE06 can overstate the gaps of such compounds, so either may be the nearer.", "The magnetic cell is twice as large as the crystal's primitive cell. That folds the bands, so the next band can be the same one, brought from another wavevector.", "The remaining notes are on the crystal's structure and ground state.", "The ground state's band edges weren't searched for again with spin–orbit coupling, so its gap with that may be too wide.", "Without a U, the gap in r²SCAN of a compound with moments on an open d shell can be several times too narrow."], "on_the_method": {"known_error": "We have no test on magnets or on bands as narrow as its electrons' and holes', whose masses depend strongly on the functional, and whose real carriers often hop as small polarons."}}, "run_times": {"this_property": ["r²SCAN single point with band energies, 5 runs (30 atoms, 108 k-points, spin-polarised): from 24 s (bands at 8 k-points) to 2.1 min (bands at 320 k-points) on 16 vCPUs (AMD EPYC), summing to 6.1 min.", "BoltzTraP2, band interpolation and Boltzmann transport (30 atoms, 16 bands, 293 irreducible k-points): 7 s on 4 vCPUs (AMD EPYC).", "Together these used 98 vCPU-minutes."]}}